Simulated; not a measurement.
{"series": "Thermal ALD on CoSi₂(111) with SiH4 and then H2", "what_changes": "the metal's precursor", "about": "These values are gathered from the members' own records, and the series may have further members that aren't given here. A pair of members is compared in the methods that have both. The methods disagree on it if two put it in opposite orders, each by more than any stated margin, and it's otherwise too close to tell if one is within that margin. Signs are counted likewise. A percentage is null where the mean size is within the margin. Agreement between methods doesn't show that they're right.", "quantities": [{"quantity": "the lowest temperature at which the film grows, limited or not, in K", "methods_and_checks": ["Our own mean-field simulations of thermal ALD on one face of the film, every 25 °C from 50 to 650 °C, with rate constants from plane-wave DFT: rev-vdW-DF2's structures and vibrations, and each functional's single points. Doses are 10 Pa of the precursor for 2 s and 100 Pa of each co-reactant for 10 s. optB88-vdW is close kin to rev-vdW-DF2, and RPBE has no dispersion, which can give a molecule a false barrier to landing. The model has only the film's own surface and buries free carbon only where a quantity says so, so it can miss the decomposition that ends a real window. It assumes that by-products never return, so that an uphill cycle can run, that a dose of Si or B limits itself, and that just one layer of a compound film can react in a cycle, and mixes freely. It also assumes that H and a co-reactant's own species don't crowd the precursor's, though in DFT's layers they do. Many windows rest on that, so a note gives rev-vdW-DF2's value with shared crowding where it differs. Each cycle has its own list of steps, whose choice can change a carbon-bearing precursor's growth hundreds of times, and decide whether there is any. A full layer can jam, since a step's products need their whole size in it, which can give a false lack of growth. Growth counts as the film's where it's near its composition, the precursor doesn't go on depositing with its residues, and no one foreign solid stays favoured, with over one atom a nm² of its foreign elements on the face, through all the doses (in unlimited growth, the precursor's) of the last cycle, or of most of the last ones where they swing. One usually is after some dose, so a real film may be impure. Growth doesn't count as self-limited where a longer dose of the precursor, or of a co-reactant with Al or Zn, was found to raise the deposit steeply, to several layers. All four functionals put every checked deposition from a halide, a carbonyl or RuO4 too far uphill, by about half of its enthalpy's mean size, so a lack of growth, or etching, may be false even where they agree. This model missed our pass mark against published processes (70% of each outcome right, and temperatures within 50 K, better than guessing their median and 75% in order). So did an earlier version, whose cases guided its changes. It ran at its own doses, on flat faces, and is fitted to no case, but wasn't built blind to any. Growth counted, self-limited or not, at any temperature that the paper tried, unless one foreign solid stayed favoured. The figures are rev-vdW-DF2's. Its new cases are too few for a pass. Of 6 processes that grew the metal, it grew it in 3, but all of those are just old cases with one more dose. In 6 that grew an oxide or a nitride, it grew no metal, but nothing else either. For 7 precursors, its temperatures of decomposition were a mean 219 K from the published ones (42% of the absolute temperature; +162 K with its sign), or 120 K (23%; +40 K) if their carbon can become graphite, against 85 K for guessing their median. Many of the published ones are only upper bounds, and one is disputed. On the old cases, which are no test of the changes, it grew the metal in 19 of the 24 that did (RPBE in 4, and rev-vdW-DF2 in 2 if every adsorbate crowds every other), and wrongly in 3 of the 11 that didn't. It was off by 78 K (16%; +58 K) in 18 lowest reported temperatures of growth, against 47 K for guessing, and by 267 K (50%; +255 K) in 8 of decomposition, or 126 K (24%; +37 K) with graphite, against 86 K. Temperatures outside 50 to 650 °C count as those ends, and without graphite 9 of the 15 precursors didn't decompose below 650 °C. Most of the processes that grew the metal burn the ligands of Ru, Rh or Ir, and none confirms the model's growth from a chloride, or of a silicide or an aluminide. The model also missed our pass mark on published processes for Co, Cu, Ni, Pt, W and four nitrides, with no silicide or aluminide among them. They were listed beforehand, but the model was then changed after runs on closely related cycles, and a few weren't calculated. In rev-vdW-DF2 it grew the metal in 13 of 15 that did (7 if every adsorbate crowds every other, and 4 in RPBE), though two of those were only a Cu precursor's own decomposition. The count stayed at 13 until more of nitrogen's steps were added, which made it 14, but that came after these results had been seen, so the gain is no test. It grew the metal in just 2 of 12 more that had been set aside as poorer tests. It grew a conducting nitride in 2 of 10 that did, and only from 450 °C. Of 28 that gave an oxide, another nitride or nothing, it wrongly grew the conductor in 11 (4 with that crowding), and nothing in 14. With O₂ or O₃ as the only co-reactant, all 12 processes of Co, Cu, Ni and W really gave oxides, but it gave the metal in 7. It was off by a mean 122 K (23% of the absolute temperature; +89 K with its sign) in 11 lowest reported temperatures of growth, most of all on the nitrides, against 79 K for guessing their median. In 11 temperatures of decomposition, many only bounds and none on Cu or Ni, it was off by 264 K (51%; +264 K), or 135 K (26%; +84 K) with graphite, against 66 K. Those figures count as 650 °C the 2 that didn't grow below that, and the 7 that didn't decompose (1 with graphite)."], "members": [{"member": "Co(CH2CHCH2)(CO)3", "note": "None up to 923 K in rev-vdW-DF2, r²SCAN+rVV10 and RPBE. With shared crowding, 548 K. How much of it would form wasn't calculated. Any metal from the precursor by itself grows at this compound face's rates, though it would soon cover the face, so such growth may be false. The precursor's carbon has no sink in the model's main runs, so any that stays shuts the face, and limits the growth by assumption. A lack of deposition by the precursor alone, or a window's upper end, is therefore no sign that it's stable. In the other limit, if its carbon can also become graphite with no barrier, which may be too easy, the precursor alone first goes on depositing at 250 °C in rev-vdW-DF2. Only bare C atoms and chains become graphite, so any other fragments can jam the face, and delay that by over 100 K. In rev-vdW-DF2 at 400 °C a dose converts or removes nearly all of the main solid in the one layer within reach, so with a deeper reach it might go on.", "optB88-vdW": 873.0}, {"member": "Co(CO)3(NO)", "note": "None up to 923 K in RPBE. With shared crowding, none. How much of it would form wasn't calculated. At 400 °C rev-vdW-DF2 favours solid SiO2 after Co(CO)3(NO), by 0.65 eV an atom; and SiO2 after SiH4, by 0.95 eV an atom. The model keeps such atoms on top, for another dose to remove, so a real film may be less pure, or that solid. The precursor's carbon has no sink in the model's main runs, so any that stays shuts the face, and limits the growth by assumption. A lack of deposition by the precursor alone, or a window's upper end, is therefore no sign that it's stable. In the other limit, if its carbon can also become graphite with no barrier, which may be too easy, the precursor alone still stops up to 650 °C in rev-vdW-DF2. Other residues, or fragments that don't reach bare C, can still shut the face, so that is no sign of stability either. Near or below the simulated amounts of O*, DFT's layers rebuild the face or react, so their saturation is unsure, and a real face may go on reacting.", "rev-vdW-DF2": 673.0, "r²SCAN+rVV10": 823.0, "optB88-vdW": 923.0}, {"member": "Co(EtCp)2", "note": "None up to 923 K in RPBE. With shared crowding, none. How much of it would form wasn't calculated. Any metal from the precursor by itself grows at this compound face's rates, though it would soon cover the face, so such growth may be false. The precursor's carbon has no sink in the model's main runs, so any that stays shuts the face, and limits the growth by assumption. A lack of deposition by the precursor alone, or a window's upper end, is therefore no sign that it's stable. Only bare C atoms and chains become graphite, so any other fragments can jam the face, and delay that by over 100 K. Only thresholds tell the two apart, so it may still rise in step with the dose.", "rev-vdW-DF2": 698.0, "r²SCAN+rVV10": 773.0, "optB88-vdW": 698.0}, {"member": "Co(Me-amd)2", "note": "With shared crowding, none. The cycles already deposit from 398 K in rev-vdW-DF2 (solid SiC), 448 K in optB88-vdW (solid C) and 548 K in RPBE (solid C), and only the favouring of that solid keeps this from counting. How much of it would form wasn't calculated. At 300 °C rev-vdW-DF2 favours solid C after Co(Me-amd)2, by 1.13 eV an atom. The model keeps such atoms on top, for another dose to remove, so a real film may be less pure, or that solid. Any metal from the precursor by itself grows at this compound face's rates, though it would soon cover the face, so such growth may be false. As the precursor lands, a ligand already lets go of much of its hold on the metal, so its binding includes that, and its first barriers aren't those of the whole molecule. Whether a search finds such a form is partly chance, and can make similar precursors' binding differ by over 2 eV. The precursor's carbon has no sink in the model's main runs, so any that stays shuts the face, and limits the growth by assumption. A lack of deposition by the precursor alone, or a window's upper end, is therefore no sign that it's stable. In the other limit, if its carbon can also become graphite with no barrier, which may be too easy, the precursor alone first goes on depositing at 250 °C in rev-vdW-DF2. Only bare C atoms and chains become graphite, so any other fragments can jam the face, and delay that by over 100 K. Each functional takes free Co(Me-amd)2 at its own lowest spin, with 1 unpaired electron in rev-vdW-DF2, but 3 in r²SCAN+rVV10. On the face they all began from rev-vdW-DF2's spin, so one that favours another may bind it too weakly, by up to several tenths of an eV. A functional was run so long at one temperature at most, so growth may start late at others too. At 150 °C in RPBE the cycles don't settle, but swing, and their mean is given. Such swings need the model's uniform layer, and may not be real. In rev-vdW-DF2 at 125 to 400 °C a dose converts or removes nearly all of the main solid in the one layer within reach, so with a deeper reach it might go on.", "rev-vdW-DF2": 548.0, "r²SCAN+rVV10": 423.0, "optB88-vdW": 548.0, "RPBE": 573.0}, {"member": "Co(acac)2", "note": "None up to 923 K in rev-vdW-DF2, optB88-vdW and RPBE. How much of it would form wasn't calculated. Any metal from the precursor by itself grows at this compound face's rates, though it would soon cover the face, so such growth may be false. The precursor's carbon has no sink in the model's main runs, so any that stays shuts the face, and limits the growth by assumption. A lack of deposition by the precursor alone, or a window's upper end, is therefore no sign that it's stable. In the other limit, if its carbon can also become graphite with no barrier, which may be too easy, the precursor alone still stops up to 650 °C in rev-vdW-DF2. Other residues, or fragments that don't reach bare C, can still shut the face, so that is no sign of stability either. Each functional takes free Co(acac)2 at its own lowest spin, with 1 unpaired electron in rev-vdW-DF2, but 3 in r²SCAN+rVV10. On the face they all began from rev-vdW-DF2's spin, so one that favours another may bind it too weakly, by up to several tenths of an eV. Near or below the simulated amounts of O*, DFT's layers rebuild the face or react, so their saturation is unsure, and a real face may go on reacting.", "r²SCAN+rVV10": 773.0}, {"member": "Co(acac)3", "note": "None up to 923 K in rev-vdW-DF2 and RPBE. How much of it would form wasn't calculated. Any metal from the precursor by itself grows at this compound face's rates, though it would soon cover the face, so such growth may be false. The precursor's carbon has no sink in the model's main runs, so any that stays shuts the face, and limits the growth by assumption. A lack of deposition by the precursor alone, or a window's upper end, is therefore no sign that it's stable. In the other limit, if its carbon can also become graphite with no barrier, which may be too easy, the precursor alone still stops up to 650 °C in rev-vdW-DF2. Other residues, or fragments that don't reach bare C, can still shut the face, so that is no sign of stability either.", "r²SCAN+rVV10": 698.0, "optB88-vdW": 923.0}, {"member": "Co(iPr-amd)2", "note": "None up to 923 K in rev-vdW-DF2, r²SCAN+rVV10, optB88-vdW and RPBE. The cycles already deposit from 523 K in rev-vdW-DF2 (solid C), 523 K in r²SCAN+rVV10 (solid SiC) and 548 K in optB88-vdW (solid C), and only the favouring of that solid keeps this from counting. How much of it would form wasn't calculated. Any metal from the precursor by itself grows at this compound face's rates, though it would soon cover the face, so such growth may be false. As the precursor lands, a ligand already lets go of much of its hold on the metal, so its binding includes that, and its first barriers aren't those of the whole molecule. Whether a search finds such a form is partly chance, and can make similar precursors' binding differ by over 2 eV. The precursor's carbon has no sink in the model's main runs, so any that stays shuts the face, and limits the growth by assumption. A lack of deposition by the precursor alone, or a window's upper end, is therefore no sign that it's stable. In the other limit, if its carbon can also become graphite with no barrier, which may be too easy, the precursor alone first goes on depositing at 250 °C in rev-vdW-DF2. Only bare C atoms and chains become graphite, so any other fragments can jam the face, and delay that by over 100 K. Each functional takes free Co(iPr-amd)2 at its own lowest spin, with 1 unpaired electron in rev-vdW-DF2, but 3 in r²SCAN+rVV10 and 3 in RPBE. On the face they all began from rev-vdW-DF2's spin, so one that favours another may bind it too weakly, by up to several tenths of an eV. Only thresholds tell the two apart, so it may still rise in step with the dose. Such swings need the model's uniform layer, and may not be real. In rev-vdW-DF2 at 400 °C a dose converts or removes nearly all of the main solid in the one layer within reach, so with a deeper reach it might go on. Near or below the simulated amounts of N*, DFT's layers rebuild the face or react, so their saturation is unsure, and a real face may go on reacting."}, {"member": "Co(iPr-dad)2", "note": "None up to 923 K in r²SCAN+rVV10 and RPBE. With shared crowding, none. The cycles already deposit from 748 K in rev-vdW-DF2 (solid Si3N4), 923 K in r²SCAN+rVV10 (solid Si3N4) and 698 K in optB88-vdW (solid Si3N4), and only the favouring of that solid keeps this from counting. How much of it would form wasn't calculated. Any metal from the precursor by itself grows at this compound face's rates, though it would soon cover the face, so such growth may be false. The precursor's carbon has no sink in the model's main runs, so any that stays shuts the face, and limits the growth by assumption. A lack of deposition by the precursor alone, or a window's upper end, is therefore no sign that it's stable. In the other limit, if its carbon can also become graphite with no barrier, which may be too easy, the precursor alone still stops up to 650 °C in rev-vdW-DF2. Other residues, or fragments that don't reach bare C, can still shut the face, so that is no sign of stability either.", "rev-vdW-DF2": 873.0, "optB88-vdW": 798.0}, {"member": "Co(tmeda)Cl2", "note": "With shared crowding, 373 K. Any metal from the precursor by itself grows at this compound face's rates, though it would soon cover the face, so such growth may be false. As the precursor lands, a ligand already lets go of much of its hold on the metal, so its binding includes that, and its first barriers aren't those of the whole molecule. Whether a search finds such a form is partly chance, and can make similar precursors' binding differ by over 2 eV. The precursor's carbon has no sink in the model's main runs, so any that stays shuts the face, and limits the growth by assumption. A lack of deposition by the precursor alone, or a window's upper end, is therefore no sign that it's stable. In the other limit, if its carbon can also become graphite with no barrier, which may be too easy, the precursor alone first goes on depositing at 450 °C in rev-vdW-DF2. Only bare C atoms and chains become graphite, so any other fragments can jam the face, and delay that by over 100 K. In rev-vdW-DF2 at 150 to 400 °C a dose converts or removes nearly all of the main solid in the one layer within reach, so with a deeper reach it might go on. Near or below the simulated amounts of Cl*, DFT's layers rebuild the face or react, so their saturation is unsure, and a real face may go on reacting.", "rev-vdW-DF2": 348.0, "r²SCAN+rVV10": 423.0, "optB88-vdW": 373.0, "RPBE": 473.0}, {"member": "Co2(CO)8", "note": "None up to 923 K in rev-vdW-DF2, r²SCAN+rVV10 and optB88-vdW. The cycles already deposit from 523 K in rev-vdW-DF2 (solid SiO2), 448 K in r²SCAN+rVV10 (solid SiO2) and 523 K in optB88-vdW (solid SiC), and only the favouring of that solid keeps this from counting. How much of it would form wasn't calculated. Any metal from the precursor by itself grows at this compound face's rates, though it would soon cover the face, so such growth may be false. The precursor's carbon has no sink in the model's main runs, so any that stays shuts the face, and limits the growth by assumption. A lack of deposition by the precursor alone, or a window's upper end, is therefore no sign that it's stable. Only bare C atoms and chains become graphite, so any other fragments can jam the face, and delay that by over 100 K. In rev-vdW-DF2 at 375 °C a dose converts or removes nearly all of the main solid in the one layer within reach, so with a deeper reach it might go on.", "RPBE": 523.0}, {"member": "CoCl2", "note": "With shared crowding, 448 K. The model keeps such atoms on top, for another dose to remove, so a real film may be less pure, or that solid. For this halide the functionals may err downhill. rev-vdW-DF2's enthalpy of 1/2 [CoCl2]2(g) → Co(s) + Cl2(g) at 25 °C is 0.99 eV, 40% under ωB97M-V's 1.66 (which uses the metal's measured sublimation), and optB88-vdW's is near it. So their growth, above all by the precursor alone, may be false or begin too cold. Any metal from the precursor by itself grows at this compound face's rates, though it would soon cover the face, so such growth may be false. The model doesn't let it, so any growth there may be false. Growth counts as self-limited at 650 °C in r²SCAN+rVV10, though it's unlimited at a lower temperature. Only thresholds tell the two apart, so it may still rise in step with the dose. At 100 °C in RPBE the cycles don't settle, but swing, and their mean is given. Such swings need the model's uniform layer, and may not be real. In rev-vdW-DF2 at 125 to 400 °C a dose converts or removes nearly all of the main solid in the one layer within reach, so with a deeper reach it might go on. Near or below the simulated amounts of Cl*, DFT's layers rebuild the face or react, so their saturation is unsure, and a real face may go on reacting.", "rev-vdW-DF2": 398.0, "r²SCAN+rVV10": 373.0, "optB88-vdW": 398.0, "RPBE": 498.0}, {"member": "CoCp(CO)2", "note": "None up to 923 K in RPBE. With shared crowding, none. How much of it would form wasn't calculated. The model keeps such atoms on top, for another dose to remove, so a real film may be less pure, or that solid. Any metal from the precursor by itself grows at this compound face's rates, though it would soon cover the face, so such growth may be false. The precursor's carbon has no sink in the model's main runs, so any that stays shuts the face, and limits the growth by assumption. A lack of deposition by the precursor alone, or a window's upper end, is therefore no sign that it's stable. In the other limit, if its carbon can also become graphite with no barrier, which may be too easy, the precursor alone first goes on depositing at 375 °C in rev-vdW-DF2. Only bare C atoms and chains become graphite, so any other fragments can jam the face, and delay that by over 100 K.", "rev-vdW-DF2": 573.0, "r²SCAN+rVV10": 573.0}, {"member": "CoH(PF3)4", "note": "None up to 923 K in r²SCAN+rVV10 and RPBE. With shared crowding, none. Any metal from the precursor by itself grows at this compound face's rates, though it would soon cover the face, so such growth may be false. Growth counts as self-limited at 425 to 625 °C in optB88-vdW, though it's unlimited at a lower temperature. Only thresholds tell the two apart, so it may still rise in step with the dose.", "rev-vdW-DF2": 798.0, "optB88-vdW": 573.0}]}, {"quantity": "the lowest temperature at which the precursor by itself goes on depositing its metal, or a carbide, nitride, oxide or phosphide of it, in K", "methods_and_checks": ["Our own mean-field simulations of thermal ALD on one face of the film, every 25 °C from 50 to 650 °C, with rate constants from plane-wave DFT: rev-vdW-DF2's structures and vibrations, and each functional's single points. Doses are 10 Pa of the precursor for 2 s and 100 Pa of each co-reactant for 10 s. optB88-vdW is close kin to rev-vdW-DF2, and RPBE has no dispersion, which can give a molecule a false barrier to landing. The model has only the film's own surface and buries free carbon only where a quantity says so, so it can miss the decomposition that ends a real window. It assumes that by-products never return, so that an uphill cycle can run, that a dose of Si or B limits itself, and that just one layer of a compound film can react in a cycle, and mixes freely. It also assumes that H and a co-reactant's own species don't crowd the precursor's, though in DFT's layers they do. Many windows rest on that, so a note gives rev-vdW-DF2's value with shared crowding where it differs. Each cycle has its own list of steps, whose choice can change a carbon-bearing precursor's growth hundreds of times, and decide whether there is any. A full layer can jam, since a step's products need their whole size in it, which can give a false lack of growth. Growth counts as the film's where it's near its composition, the precursor doesn't go on depositing with its residues, and no one foreign solid stays favoured, with over one atom a nm² of its foreign elements on the face, through all the doses (in unlimited growth, the precursor's) of the last cycle, or of most of the last ones where they swing. One usually is after some dose, so a real film may be impure. Growth doesn't count as self-limited where a longer dose of the precursor, or of a co-reactant with Al or Zn, was found to raise the deposit steeply, to several layers. All four functionals put every checked deposition from a halide, a carbonyl or RuO4 too far uphill, by about half of its enthalpy's mean size, so a lack of growth, or etching, may be false even where they agree. This model missed our pass mark against published processes (70% of each outcome right, and temperatures within 50 K, better than guessing their median and 75% in order). So did an earlier version, whose cases guided its changes. It ran at its own doses, on flat faces, and is fitted to no case, but wasn't built blind to any. Growth counted, self-limited or not, at any temperature that the paper tried, unless one foreign solid stayed favoured. The figures are rev-vdW-DF2's. Its new cases are too few for a pass. Of 6 processes that grew the metal, it grew it in 3, but all of those are just old cases with one more dose. In 6 that grew an oxide or a nitride, it grew no metal, but nothing else either. For 7 precursors, its temperatures of decomposition were a mean 219 K from the published ones (42% of the absolute temperature; +162 K with its sign), or 120 K (23%; +40 K) if their carbon can become graphite, against 85 K for guessing their median. Many of the published ones are only upper bounds, and one is disputed. On the old cases, which are no test of the changes, it grew the metal in 19 of the 24 that did (RPBE in 4, and rev-vdW-DF2 in 2 if every adsorbate crowds every other), and wrongly in 3 of the 11 that didn't. It was off by 78 K (16%; +58 K) in 18 lowest reported temperatures of growth, against 47 K for guessing, and by 267 K (50%; +255 K) in 8 of decomposition, or 126 K (24%; +37 K) with graphite, against 86 K. Temperatures outside 50 to 650 °C count as those ends, and without graphite 9 of the 15 precursors didn't decompose below 650 °C. Most of the processes that grew the metal burn the ligands of Ru, Rh or Ir, and none confirms the model's growth from a chloride, or of a silicide or an aluminide. The model also missed our pass mark on published processes for Co, Cu, Ni, Pt, W and four nitrides, with no silicide or aluminide among them. They were listed beforehand, but the model was then changed after runs on closely related cycles, and a few weren't calculated. In rev-vdW-DF2 it grew the metal in 13 of 15 that did (7 if every adsorbate crowds every other, and 4 in RPBE), though two of those were only a Cu precursor's own decomposition. The count stayed at 13 until more of nitrogen's steps were added, which made it 14, but that came after these results had been seen, so the gain is no test. It grew the metal in just 2 of 12 more that had been set aside as poorer tests. It grew a conducting nitride in 2 of 10 that did, and only from 450 °C. Of 28 that gave an oxide, another nitride or nothing, it wrongly grew the conductor in 11 (4 with that crowding), and nothing in 14. With O₂ or O₃ as the only co-reactant, all 12 processes of Co, Cu, Ni and W really gave oxides, but it gave the metal in 7. It was off by a mean 122 K (23% of the absolute temperature; +89 K with its sign) in 11 lowest reported temperatures of growth, most of all on the nitrides, against 79 K for guessing their median. In 11 temperatures of decomposition, many only bounds and none on Cu or Ni, it was off by 264 K (51%; +264 K), or 135 K (26%; +84 K) with graphite, against 66 K. Those figures count as 650 °C the 2 that didn't grow below that, and the 7 that didn't decompose (1 with graphite)."], "members": [{"member": "Co(CH2CHCH2)(CO)3", "note": "No temperature can be given in RPBE. With shared crowding, 548 K. Any metal from the precursor by itself grows at this compound face's rates, though it would soon cover the face, so such growth may be false. The precursor's carbon has no sink in the model's main runs, so any that stays shuts the face, and limits the growth by assumption. A lack of deposition by the precursor alone, or a window's upper end, is therefore no sign that it's stable. In the other limit, if its carbon can also become graphite with no barrier, which may be too easy, the precursor alone first goes on depositing at 250 °C in rev-vdW-DF2. Only bare C atoms and chains become graphite, so any other fragments can jam the face, and delay that by over 100 K.", "rev-vdW-DF2": 523.0, "r²SCAN+rVV10": 498.0, "optB88-vdW": 573.0}, {"member": "Co(CO)3(NO)", "note": "No temperature can be given in rev-vdW-DF2, r²SCAN+rVV10, optB88-vdW and RPBE. The precursor's carbon has no sink in the model's main runs, so any that stays shuts the face, and limits the growth by assumption. A lack of deposition by the precursor alone, or a window's upper end, is therefore no sign that it's stable. In the other limit, if its carbon can also become graphite with no barrier, which may be too easy, the precursor alone still stops up to 650 °C in rev-vdW-DF2. Other residues, or fragments that don't reach bare C, can still shut the face, so that is no sign of stability either. Near or below the simulated amounts of O*, DFT's layers rebuild the face or react, so their saturation is unsure, and a real face may go on reacting."}, {"member": "Co(EtCp)2", "note": "No temperature can be given in RPBE. With shared crowding, 698 K. Any metal from the precursor by itself grows at this compound face's rates, though it would soon cover the face, so such growth may be false. The precursor's carbon has no sink in the model's main runs, so any that stays shuts the face, and limits the growth by assumption. A lack of deposition by the precursor alone, or a window's upper end, is therefore no sign that it's stable. Only bare C atoms and chains become graphite, so any other fragments can jam the face, and delay that by over 100 K.", "r²SCAN+rVV10": 873.0, "optB88-vdW": 648.0}, {"member": "Co(Me-amd)2", "note": "With shared crowding, 573 K. Any metal from the precursor by itself grows at this compound face's rates, though it would soon cover the face, so such growth may be false. As the precursor lands, a ligand already lets go of much of its hold on the metal, so its binding includes that, and its first barriers aren't those of the whole molecule. Whether a search finds such a form is partly chance, and can make similar precursors' binding differ by over 2 eV. The precursor's carbon has no sink in the model's main runs, so any that stays shuts the face, and limits the growth by assumption. A lack of deposition by the precursor alone, or a window's upper end, is therefore no sign that it's stable. In the other limit, if its carbon can also become graphite with no barrier, which may be too easy, the precursor alone first goes on depositing at 250 °C in rev-vdW-DF2. Only bare C atoms and chains become graphite, so any other fragments can jam the face, and delay that by over 100 K. Each functional takes free Co(Me-amd)2 at its own lowest spin, with 1 unpaired electron in rev-vdW-DF2, but 3 in r²SCAN+rVV10. On the face they all began from rev-vdW-DF2's spin, so one that favours another may bind it too weakly, by up to several tenths of an eV.", "rev-vdW-DF2": 523.0, "r²SCAN+rVV10": 448.0, "optB88-vdW": 548.0, "RPBE": 748.0}, {"member": "Co(acac)2", "note": "No temperature can be given in RPBE. With shared crowding, 773 K. Any metal from the precursor by itself grows at this compound face's rates, though it would soon cover the face, so such growth may be false. The precursor's carbon has no sink in the model's main runs, so any that stays shuts the face, and limits the growth by assumption. A lack of deposition by the precursor alone, or a window's upper end, is therefore no sign that it's stable. In the other limit, if its carbon can also become graphite with no barrier, which may be too easy, the precursor alone still stops up to 650 °C in rev-vdW-DF2. Other residues, or fragments that don't reach bare C, can still shut the face, so that is no sign of stability either. Each functional takes free Co(acac)2 at its own lowest spin, with 1 unpaired electron in rev-vdW-DF2, but 3 in r²SCAN+rVV10. On the face they all began from rev-vdW-DF2's spin, so one that favours another may bind it too weakly, by up to several tenths of an eV. Near or below the simulated amounts of O*, DFT's layers rebuild the face or react, so their saturation is unsure, and a real face may go on reacting.", "rev-vdW-DF2": 748.0, "r²SCAN+rVV10": 823.0, "optB88-vdW": 798.0}, {"member": "Co(acac)3", "note": "No temperature can be given in rev-vdW-DF2, r²SCAN+rVV10 and RPBE. Any metal from the precursor by itself grows at this compound face's rates, though it would soon cover the face, so such growth may be false. The precursor's carbon has no sink in the model's main runs, so any that stays shuts the face, and limits the growth by assumption. A lack of deposition by the precursor alone, or a window's upper end, is therefore no sign that it's stable. In the other limit, if its carbon can also become graphite with no barrier, which may be too easy, the precursor alone still stops up to 650 °C in rev-vdW-DF2. Other residues, or fragments that don't reach bare C, can still shut the face, so that is no sign of stability either.", "optB88-vdW": 798.0}, {"member": "Co(iPr-amd)2", "note": "No temperature can be given in RPBE. Any metal from the precursor by itself grows at this compound face's rates, though it would soon cover the face, so such growth may be false. As the precursor lands, a ligand already lets go of much of its hold on the metal, so its binding includes that, and its first barriers aren't those of the whole molecule. Whether a search finds such a form is partly chance, and can make similar precursors' binding differ by over 2 eV. The precursor's carbon has no sink in the model's main runs, so any that stays shuts the face, and limits the growth by assumption. A lack of deposition by the precursor alone, or a window's upper end, is therefore no sign that it's stable. In the other limit, if its carbon can also become graphite with no barrier, which may be too easy, the precursor alone first goes on depositing at 250 °C in rev-vdW-DF2. Only bare C atoms and chains become graphite, so any other fragments can jam the face, and delay that by over 100 K. Each functional takes free Co(iPr-amd)2 at its own lowest spin, with 1 unpaired electron in rev-vdW-DF2, but 3 in r²SCAN+rVV10 and 3 in RPBE. On the face they all began from rev-vdW-DF2's spin, so one that favours another may bind it too weakly, by up to several tenths of an eV. Near or below the simulated amounts of N*, DFT's layers rebuild the face or react, so their saturation is unsure, and a real face may go on reacting.", "rev-vdW-DF2": 523.0, "optB88-vdW": 548.0}, {"member": "Co(iPr-dad)2", "note": "No temperature can be given in rev-vdW-DF2, r²SCAN+rVV10 and RPBE. Any metal from the precursor by itself grows at this compound face's rates, though it would soon cover the face, so such growth may be false. The precursor's carbon has no sink in the model's main runs, so any that stays shuts the face, and limits the growth by assumption. A lack of deposition by the precursor alone, or a window's upper end, is therefore no sign that it's stable. In the other limit, if its carbon can also become graphite with no barrier, which may be too easy, the precursor alone still stops up to 650 °C in rev-vdW-DF2. Other residues, or fragments that don't reach bare C, can still shut the face, so that is no sign of stability either.", "optB88-vdW": 848.0}, {"member": "Co(tmeda)Cl2", "note": "No temperature can be given in rev-vdW-DF2, optB88-vdW and RPBE. With shared crowding, 773 K. Any metal from the precursor by itself grows at this compound face's rates, though it would soon cover the face, so such growth may be false. As the precursor lands, a ligand already lets go of much of its hold on the metal, so its binding includes that, and its first barriers aren't those of the whole molecule. Whether a search finds such a form is partly chance, and can make similar precursors' binding differ by over 2 eV. The precursor's carbon has no sink in the model's main runs, so any that stays shuts the face, and limits the growth by assumption. A lack of deposition by the precursor alone, or a window's upper end, is therefore no sign that it's stable. In the other limit, if its carbon can also become graphite with no barrier, which may be too easy, the precursor alone first goes on depositing at 450 °C in rev-vdW-DF2. Only bare C atoms and chains become graphite, so any other fragments can jam the face, and delay that by over 100 K. Near or below the simulated amounts of Cl*, DFT's layers rebuild the face or react, so their saturation is unsure, and a real face may go on reacting.", "r²SCAN+rVV10": 748.0}, {"member": "Co2(CO)8", "note": "Any metal from the precursor by itself grows at this compound face's rates, though it would soon cover the face, so such growth may be false. The precursor's carbon has no sink in the model's main runs, so any that stays shuts the face, and limits the growth by assumption. A lack of deposition by the precursor alone, or a window's upper end, is therefore no sign that it's stable. Only bare C atoms and chains become graphite, so any other fragments can jam the face, and delay that by over 100 K.", "rev-vdW-DF2": 548.0, "r²SCAN+rVV10": 473.0, "optB88-vdW": 548.0, "RPBE": 548.0}, {"member": "CoCl2", "note": "None up to 923 K in r²SCAN+rVV10 and RPBE. For this halide the functionals may err downhill. rev-vdW-DF2's enthalpy of 1/2 [CoCl2]2(g) → Co(s) + Cl2(g) at 25 °C is 0.99 eV, 40% under ωB97M-V's 1.66 (which uses the metal's measured sublimation), and optB88-vdW's is near it. So their growth, above all by the precursor alone, may be false or begin too cold. Any metal from the precursor by itself grows at this compound face's rates, though it would soon cover the face, so such growth may be false. The model doesn't let it, so any growth there may be false. Near or below the simulated amounts of Cl*, DFT's layers rebuild the face or react, so their saturation is unsure, and a real face may go on reacting.", "rev-vdW-DF2": 523.0}, {"member": "CoCp(CO)2", "note": "No temperature can be given in RPBE. Any metal from the precursor by itself grows at this compound face's rates, though it would soon cover the face, so such growth may be false. The precursor's carbon has no sink in the model's main runs, so any that stays shuts the face, and limits the growth by assumption. A lack of deposition by the precursor alone, or a window's upper end, is therefore no sign that it's stable. In the other limit, if its carbon can also become graphite with no barrier, which may be too easy, the precursor alone first goes on depositing at 375 °C in rev-vdW-DF2. Only bare C atoms and chains become graphite, so any other fragments can jam the face, and delay that by over 100 K.", "rev-vdW-DF2": 823.0, "r²SCAN+rVV10": 798.0, "optB88-vdW": 848.0}, {"member": "CoH(PF3)4", "note": "None up to 923 K in r²SCAN+rVV10 and RPBE. With shared crowding, none. Any metal from the precursor by itself grows at this compound face's rates, though it would soon cover the face, so such growth may be false.", "rev-vdW-DF2": 873.0}]}, {"quantity": "the lowest temperature at which one dose of the precursor by itself leaves a C atom a nm² in broken ligands, in K", "methods_and_checks": ["Our own mean-field simulations of thermal ALD on one face of the film, every 25 °C from 50 to 650 °C, with rate constants from plane-wave DFT: rev-vdW-DF2's structures and vibrations, and each functional's single points. Doses are 10 Pa of the precursor for 2 s and 100 Pa of each co-reactant for 10 s. optB88-vdW is close kin to rev-vdW-DF2, and RPBE has no dispersion, which can give a molecule a false barrier to landing. The model has only the film's own surface and buries free carbon only where a quantity says so, so it can miss the decomposition that ends a real window. It assumes that by-products never return, so that an uphill cycle can run, that a dose of Si or B limits itself, and that just one layer of a compound film can react in a cycle, and mixes freely. It also assumes that H and a co-reactant's own species don't crowd the precursor's, though in DFT's layers they do. Many windows rest on that, so a note gives rev-vdW-DF2's value with shared crowding where it differs. Each cycle has its own list of steps, whose choice can change a carbon-bearing precursor's growth hundreds of times, and decide whether there is any. A full layer can jam, since a step's products need their whole size in it, which can give a false lack of growth. Growth counts as the film's where it's near its composition, the precursor doesn't go on depositing with its residues, and no one foreign solid stays favoured, with over one atom a nm² of its foreign elements on the face, through all the doses (in unlimited growth, the precursor's) of the last cycle, or of most of the last ones where they swing. One usually is after some dose, so a real film may be impure. Growth doesn't count as self-limited where a longer dose of the precursor, or of a co-reactant with Al or Zn, was found to raise the deposit steeply, to several layers. All four functionals put every checked deposition from a halide, a carbonyl or RuO4 too far uphill, by about half of its enthalpy's mean size, so a lack of growth, or etching, may be false even where they agree. This model missed our pass mark against published processes (70% of each outcome right, and temperatures within 50 K, better than guessing their median and 75% in order). So did an earlier version, whose cases guided its changes. It ran at its own doses, on flat faces, and is fitted to no case, but wasn't built blind to any. Growth counted, self-limited or not, at any temperature that the paper tried, unless one foreign solid stayed favoured. The figures are rev-vdW-DF2's. Its new cases are too few for a pass. Of 6 processes that grew the metal, it grew it in 3, but all of those are just old cases with one more dose. In 6 that grew an oxide or a nitride, it grew no metal, but nothing else either. For 7 precursors, its temperatures of decomposition were a mean 219 K from the published ones (42% of the absolute temperature; +162 K with its sign), or 120 K (23%; +40 K) if their carbon can become graphite, against 85 K for guessing their median. Many of the published ones are only upper bounds, and one is disputed. On the old cases, which are no test of the changes, it grew the metal in 19 of the 24 that did (RPBE in 4, and rev-vdW-DF2 in 2 if every adsorbate crowds every other), and wrongly in 3 of the 11 that didn't. It was off by 78 K (16%; +58 K) in 18 lowest reported temperatures of growth, against 47 K for guessing, and by 267 K (50%; +255 K) in 8 of decomposition, or 126 K (24%; +37 K) with graphite, against 86 K. Temperatures outside 50 to 650 °C count as those ends, and without graphite 9 of the 15 precursors didn't decompose below 650 °C. Most of the processes that grew the metal burn the ligands of Ru, Rh or Ir, and none confirms the model's growth from a chloride, or of a silicide or an aluminide. The model also missed our pass mark on published processes for Co, Cu, Ni, Pt, W and four nitrides, with no silicide or aluminide among them. They were listed beforehand, but the model was then changed after runs on closely related cycles, and a few weren't calculated. In rev-vdW-DF2 it grew the metal in 13 of 15 that did (7 if every adsorbate crowds every other, and 4 in RPBE), though two of those were only a Cu precursor's own decomposition. The count stayed at 13 until more of nitrogen's steps were added, which made it 14, but that came after these results had been seen, so the gain is no test. It grew the metal in just 2 of 12 more that had been set aside as poorer tests. It grew a conducting nitride in 2 of 10 that did, and only from 450 °C. Of 28 that gave an oxide, another nitride or nothing, it wrongly grew the conductor in 11 (4 with that crowding), and nothing in 14. With O₂ or O₃ as the only co-reactant, all 12 processes of Co, Cu, Ni and W really gave oxides, but it gave the metal in 7. It was off by a mean 122 K (23% of the absolute temperature; +89 K with its sign) in 11 lowest reported temperatures of growth, most of all on the nitrides, against 79 K for guessing their median. In 11 temperatures of decomposition, many only bounds and none on Cu or Ni, it was off by 264 K (51%; +264 K), or 135 K (26%; +84 K) with graphite, against 66 K. Those figures count as 650 °C the 2 that didn't grow below that, and the 7 that didn't decompose (1 with graphite)."], "members": [{"member": "Co(CH2CHCH2)(CO)3", "note": "None up to 923 K in RPBE. Perhaps lower in rev-vdW-DF2, r²SCAN+rVV10 and optB88-vdW. Any metal from the precursor by itself grows at this compound face's rates, though it would soon cover the face, so such growth may be false. The precursor's carbon has no sink in the model's main runs, so any that stays shuts the face, and limits the growth by assumption. A lack of deposition by the precursor alone, or a window's upper end, is therefore no sign that it's stable. In the other limit, if its carbon can also become graphite with no barrier, which may be too easy, the precursor alone first goes on depositing at 250 °C in rev-vdW-DF2. Only bare C atoms and chains become graphite, so any other fragments can jam the face, and delay that by over 100 K.", "rev-vdW-DF2": 323.0, "optB88-vdW": 323.0}, {"member": "Co(CO)3(NO)", "note": "None up to 923 K in rev-vdW-DF2, r²SCAN+rVV10, optB88-vdW and RPBE. The precursor's carbon has no sink in the model's main runs, so any that stays shuts the face, and limits the growth by assumption. A lack of deposition by the precursor alone, or a window's upper end, is therefore no sign that it's stable. In the other limit, if its carbon can also become graphite with no barrier, which may be too easy, the precursor alone still stops up to 650 °C in rev-vdW-DF2. Other residues, or fragments that don't reach bare C, can still shut the face, so that is no sign of stability either. Near or below the simulated amounts of O*, DFT's layers rebuild the face or react, so their saturation is unsure, and a real face may go on reacting."}, {"member": "Co(EtCp)2", "note": "None up to 923 K in RPBE. Any metal from the precursor by itself grows at this compound face's rates, though it would soon cover the face, so such growth may be false. The precursor's carbon has no sink in the model's main runs, so any that stays shuts the face, and limits the growth by assumption. A lack of deposition by the precursor alone, or a window's upper end, is therefore no sign that it's stable. Only bare C atoms and chains become graphite, so any other fragments can jam the face, and delay that by over 100 K.", "rev-vdW-DF2": 398.0, "optB88-vdW": 423.0}, {"member": "Co(Me-amd)2", "note": "Perhaps lower in rev-vdW-DF2, r²SCAN+rVV10, optB88-vdW and RPBE. With shared crowding, 398 K. Any metal from the precursor by itself grows at this compound face's rates, though it would soon cover the face, so such growth may be false. As the precursor lands, a ligand already lets go of much of its hold on the metal, so its binding includes that, and its first barriers aren't those of the whole molecule. Whether a search finds such a form is partly chance, and can make similar precursors' binding differ by over 2 eV. The precursor's carbon has no sink in the model's main runs, so any that stays shuts the face, and limits the growth by assumption. A lack of deposition by the precursor alone, or a window's upper end, is therefore no sign that it's stable. In the other limit, if its carbon can also become graphite with no barrier, which may be too easy, the precursor alone first goes on depositing at 250 °C in rev-vdW-DF2. Only bare C atoms and chains become graphite, so any other fragments can jam the face, and delay that by over 100 K. Each functional takes free Co(Me-amd)2 at its own lowest spin, with 1 unpaired electron in rev-vdW-DF2, but 3 in r²SCAN+rVV10. On the face they all began from rev-vdW-DF2's spin, so one that favours another may bind it too weakly, by up to several tenths of an eV.", "rev-vdW-DF2": 323.0, "optB88-vdW": 323.0, "RPBE": 323.0}, {"member": "Co(acac)2", "note": "None up to 923 K in RPBE. Perhaps lower in rev-vdW-DF2, r²SCAN+rVV10 and optB88-vdW. Any metal from the precursor by itself grows at this compound face's rates, though it would soon cover the face, so such growth may be false. The precursor's carbon has no sink in the model's main runs, so any that stays shuts the face, and limits the growth by assumption. A lack of deposition by the precursor alone, or a window's upper end, is therefore no sign that it's stable. In the other limit, if its carbon can also become graphite with no barrier, which may be too easy, the precursor alone still stops up to 650 °C in rev-vdW-DF2. Other residues, or fragments that don't reach bare C, can still shut the face, so that is no sign of stability either. Each functional takes free Co(acac)2 at its own lowest spin, with 1 unpaired electron in rev-vdW-DF2, but 3 in r²SCAN+rVV10. On the face they all began from rev-vdW-DF2's spin, so one that favours another may bind it too weakly, by up to several tenths of an eV. Near or below the simulated amounts of O*, DFT's layers rebuild the face or react, so their saturation is unsure, and a real face may go on reacting.", "rev-vdW-DF2": 323.0, "optB88-vdW": 323.0}, {"member": "Co(acac)3", "note": "None up to 923 K in RPBE. Perhaps lower in rev-vdW-DF2, r²SCAN+rVV10 and optB88-vdW. Any metal from the precursor by itself grows at this compound face's rates, though it would soon cover the face, so such growth may be false. The precursor's carbon has no sink in the model's main runs, so any that stays shuts the face, and limits the growth by assumption. A lack of deposition by the precursor alone, or a window's upper end, is therefore no sign that it's stable. In the other limit, if its carbon can also become graphite with no barrier, which may be too easy, the precursor alone still stops up to 650 °C in rev-vdW-DF2. Other residues, or fragments that don't reach bare C, can still shut the face, so that is no sign of stability either.", "rev-vdW-DF2": 323.0, "optB88-vdW": 323.0}, {"member": "Co(iPr-amd)2", "note": "None up to 923 K in RPBE. Perhaps lower in rev-vdW-DF2, r²SCAN+rVV10 and optB88-vdW. Any metal from the precursor by itself grows at this compound face's rates, though it would soon cover the face, so such growth may be false. As the precursor lands, a ligand already lets go of much of its hold on the metal, so its binding includes that, and its first barriers aren't those of the whole molecule. Whether a search finds such a form is partly chance, and can make similar precursors' binding differ by over 2 eV. The precursor's carbon has no sink in the model's main runs, so any that stays shuts the face, and limits the growth by assumption. A lack of deposition by the precursor alone, or a window's upper end, is therefore no sign that it's stable. In the other limit, if its carbon can also become graphite with no barrier, which may be too easy, the precursor alone first goes on depositing at 250 °C in rev-vdW-DF2. Only bare C atoms and chains become graphite, so any other fragments can jam the face, and delay that by over 100 K. Each functional takes free Co(iPr-amd)2 at its own lowest spin, with 1 unpaired electron in rev-vdW-DF2, but 3 in r²SCAN+rVV10 and 3 in RPBE. On the face they all began from rev-vdW-DF2's spin, so one that favours another may bind it too weakly, by up to several tenths of an eV. Near or below the simulated amounts of N*, DFT's layers rebuild the face or react, so their saturation is unsure, and a real face may go on reacting.", "rev-vdW-DF2": 323.0, "optB88-vdW": 323.0}, {"member": "Co(iPr-dad)2", "note": "None up to 923 K in RPBE. Perhaps lower in rev-vdW-DF2, r²SCAN+rVV10 and optB88-vdW. Any metal from the precursor by itself grows at this compound face's rates, though it would soon cover the face, so such growth may be false. The precursor's carbon has no sink in the model's main runs, so any that stays shuts the face, and limits the growth by assumption. A lack of deposition by the precursor alone, or a window's upper end, is therefore no sign that it's stable. In the other limit, if its carbon can also become graphite with no barrier, which may be too easy, the precursor alone still stops up to 650 °C in rev-vdW-DF2. Other residues, or fragments that don't reach bare C, can still shut the face, so that is no sign of stability either.", "rev-vdW-DF2": 323.0, "optB88-vdW": 323.0}, {"member": "Co(tmeda)Cl2", "note": "None up to 923 K in r²SCAN+rVV10 and RPBE. With shared crowding, 773 K. Any metal from the precursor by itself grows at this compound face's rates, though it would soon cover the face, so such growth may be false. As the precursor lands, a ligand already lets go of much of its hold on the metal, so its binding includes that, and its first barriers aren't those of the whole molecule. Whether a search finds such a form is partly chance, and can make similar precursors' binding differ by over 2 eV. The precursor's carbon has no sink in the model's main runs, so any that stays shuts the face, and limits the growth by assumption. A lack of deposition by the precursor alone, or a window's upper end, is therefore no sign that it's stable. In the other limit, if its carbon can also become graphite with no barrier, which may be too easy, the precursor alone first goes on depositing at 450 °C in rev-vdW-DF2. Only bare C atoms and chains become graphite, so any other fragments can jam the face, and delay that by over 100 K. Near or below the simulated amounts of Cl*, DFT's layers rebuild the face or react, so their saturation is unsure, and a real face may go on reacting.", "rev-vdW-DF2": 748.0, "optB88-vdW": 823.0}, {"member": "Co2(CO)8", "note": "None up to 923 K in rev-vdW-DF2, r²SCAN+rVV10, optB88-vdW and RPBE. Any metal from the precursor by itself grows at this compound face's rates, though it would soon cover the face, so such growth may be false. The precursor's carbon has no sink in the model's main runs, so any that stays shuts the face, and limits the growth by assumption. A lack of deposition by the precursor alone, or a window's upper end, is therefore no sign that it's stable. Only bare C atoms and chains become graphite, so any other fragments can jam the face, and delay that by over 100 K."}, {"member": "CoCp(CO)2", "note": "None up to 923 K in RPBE. Perhaps lower in rev-vdW-DF2, r²SCAN+rVV10 and optB88-vdW. Any metal from the precursor by itself grows at this compound face's rates, though it would soon cover the face, so such growth may be false. The precursor's carbon has no sink in the model's main runs, so any that stays shuts the face, and limits the growth by assumption. A lack of deposition by the precursor alone, or a window's upper end, is therefore no sign that it's stable. In the other limit, if its carbon can also become graphite with no barrier, which may be too easy, the precursor alone first goes on depositing at 375 °C in rev-vdW-DF2. Only bare C atoms and chains become graphite, so any other fragments can jam the face, and delay that by over 100 K.", "rev-vdW-DF2": 323.0, "optB88-vdW": 323.0}]}, {"quantity": "the lowest temperature at which the precursor by itself goes on depositing if its carbon can also become graphite with no barrier, in K", "methods_and_checks": ["Our own mean-field simulations of thermal ALD on one face of the film, every 25 °C from 50 to 650 °C, with rate constants from plane-wave DFT: rev-vdW-DF2's structures and vibrations, and each functional's single points. Doses are 10 Pa of the precursor for 2 s and 100 Pa of each co-reactant for 10 s. optB88-vdW is close kin to rev-vdW-DF2, and RPBE has no dispersion, which can give a molecule a false barrier to landing. The model has only the film's own surface and buries free carbon only where a quantity says so, so it can miss the decomposition that ends a real window. It assumes that by-products never return, so that an uphill cycle can run, that a dose of Si or B limits itself, and that just one layer of a compound film can react in a cycle, and mixes freely. It also assumes that H and a co-reactant's own species don't crowd the precursor's, though in DFT's layers they do. Many windows rest on that, so a note gives rev-vdW-DF2's value with shared crowding where it differs. Each cycle has its own list of steps, whose choice can change a carbon-bearing precursor's growth hundreds of times, and decide whether there is any. A full layer can jam, since a step's products need their whole size in it, which can give a false lack of growth. Growth counts as the film's where it's near its composition, the precursor doesn't go on depositing with its residues, and no one foreign solid stays favoured, with over one atom a nm² of its foreign elements on the face, through all the doses (in unlimited growth, the precursor's) of the last cycle, or of most of the last ones where they swing. One usually is after some dose, so a real film may be impure. Growth doesn't count as self-limited where a longer dose of the precursor, or of a co-reactant with Al or Zn, was found to raise the deposit steeply, to several layers. All four functionals put every checked deposition from a halide, a carbonyl or RuO4 too far uphill, by about half of its enthalpy's mean size, so a lack of growth, or etching, may be false even where they agree. This model missed our pass mark against published processes (70% of each outcome right, and temperatures within 50 K, better than guessing their median and 75% in order). So did an earlier version, whose cases guided its changes. It ran at its own doses, on flat faces, and is fitted to no case, but wasn't built blind to any. Growth counted, self-limited or not, at any temperature that the paper tried, unless one foreign solid stayed favoured. The figures are rev-vdW-DF2's. Its new cases are too few for a pass. Of 6 processes that grew the metal, it grew it in 3, but all of those are just old cases with one more dose. In 6 that grew an oxide or a nitride, it grew no metal, but nothing else either. For 7 precursors, its temperatures of decomposition were a mean 219 K from the published ones (42% of the absolute temperature; +162 K with its sign), or 120 K (23%; +40 K) if their carbon can become graphite, against 85 K for guessing their median. Many of the published ones are only upper bounds, and one is disputed. On the old cases, which are no test of the changes, it grew the metal in 19 of the 24 that did (RPBE in 4, and rev-vdW-DF2 in 2 if every adsorbate crowds every other), and wrongly in 3 of the 11 that didn't. It was off by 78 K (16%; +58 K) in 18 lowest reported temperatures of growth, against 47 K for guessing, and by 267 K (50%; +255 K) in 8 of decomposition, or 126 K (24%; +37 K) with graphite, against 86 K. Temperatures outside 50 to 650 °C count as those ends, and without graphite 9 of the 15 precursors didn't decompose below 650 °C. Most of the processes that grew the metal burn the ligands of Ru, Rh or Ir, and none confirms the model's growth from a chloride, or of a silicide or an aluminide. The model also missed our pass mark on published processes for Co, Cu, Ni, Pt, W and four nitrides, with no silicide or aluminide among them. They were listed beforehand, but the model was then changed after runs on closely related cycles, and a few weren't calculated. In rev-vdW-DF2 it grew the metal in 13 of 15 that did (7 if every adsorbate crowds every other, and 4 in RPBE), though two of those were only a Cu precursor's own decomposition. The count stayed at 13 until more of nitrogen's steps were added, which made it 14, but that came after these results had been seen, so the gain is no test. It grew the metal in just 2 of 12 more that had been set aside as poorer tests. It grew a conducting nitride in 2 of 10 that did, and only from 450 °C. Of 28 that gave an oxide, another nitride or nothing, it wrongly grew the conductor in 11 (4 with that crowding), and nothing in 14. With O₂ or O₃ as the only co-reactant, all 12 processes of Co, Cu, Ni and W really gave oxides, but it gave the metal in 7. It was off by a mean 122 K (23% of the absolute temperature; +89 K with its sign) in 11 lowest reported temperatures of growth, most of all on the nitrides, against 79 K for guessing their median. In 11 temperatures of decomposition, many only bounds and none on Cu or Ni, it was off by 264 K (51%; +264 K), or 135 K (26%; +84 K) with graphite, against 66 K. Those figures count as 650 °C the 2 that didn't grow below that, and the 7 that didn't decompose (1 with graphite)."], "members": [{"member": "Co(CH2CHCH2)(CO)3", "note": "No temperature can be given in RPBE. With shared crowding, 548 K. Any metal from the precursor by itself grows at this compound face's rates, though it would soon cover the face, so such growth may be false. The precursor's carbon has no sink in the model's main runs, so any that stays shuts the face, and limits the growth by assumption. A lack of deposition by the precursor alone, or a window's upper end, is therefore no sign that it's stable. In the other limit, if its carbon can also become graphite with no barrier, which may be too easy, the precursor alone first goes on depositing at 250 °C in rev-vdW-DF2. Only bare C atoms and chains become graphite, so any other fragments can jam the face, and delay that by over 100 K.", "rev-vdW-DF2": 523.0, "r²SCAN+rVV10": 498.0, "optB88-vdW": 573.0}, {"member": "Co(CO)3(NO)", "note": "No temperature can be given in rev-vdW-DF2, r²SCAN+rVV10, optB88-vdW and RPBE. The precursor's carbon has no sink in the model's main runs, so any that stays shuts the face, and limits the growth by assumption. A lack of deposition by the precursor alone, or a window's upper end, is therefore no sign that it's stable. In the other limit, if its carbon can also become graphite with no barrier, which may be too easy, the precursor alone still stops up to 650 °C in rev-vdW-DF2. Other residues, or fragments that don't reach bare C, can still shut the face, so that is no sign of stability either. Near or below the simulated amounts of O*, DFT's layers rebuild the face or react, so their saturation is unsure, and a real face may go on reacting."}, {"member": "Co(EtCp)2", "note": "No temperature can be given in RPBE. With shared crowding, none. Any metal from the precursor by itself grows at this compound face's rates, though it would soon cover the face, so such growth may be false. The precursor's carbon has no sink in the model's main runs, so any that stays shuts the face, and limits the growth by assumption. A lack of deposition by the precursor alone, or a window's upper end, is therefore no sign that it's stable. Only bare C atoms and chains become graphite, so any other fragments can jam the face, and delay that by over 100 K.", "rev-vdW-DF2": 623.0, "r²SCAN+rVV10": 623.0, "optB88-vdW": 573.0}, {"member": "Co(Me-amd)2", "note": "With shared crowding, 573 K. Any metal from the precursor by itself grows at this compound face's rates, though it would soon cover the face, so such growth may be false. As the precursor lands, a ligand already lets go of much of its hold on the metal, so its binding includes that, and its first barriers aren't those of the whole molecule. Whether a search finds such a form is partly chance, and can make similar precursors' binding differ by over 2 eV. The precursor's carbon has no sink in the model's main runs, so any that stays shuts the face, and limits the growth by assumption. A lack of deposition by the precursor alone, or a window's upper end, is therefore no sign that it's stable. In the other limit, if its carbon can also become graphite with no barrier, which may be too easy, the precursor alone first goes on depositing at 250 °C in rev-vdW-DF2. Only bare C atoms and chains become graphite, so any other fragments can jam the face, and delay that by over 100 K. Each functional takes free Co(Me-amd)2 at its own lowest spin, with 1 unpaired electron in rev-vdW-DF2, but 3 in r²SCAN+rVV10. On the face they all began from rev-vdW-DF2's spin, so one that favours another may bind it too weakly, by up to several tenths of an eV.", "rev-vdW-DF2": 523.0, "r²SCAN+rVV10": 448.0, "optB88-vdW": 548.0, "RPBE": 748.0}, {"member": "Co(acac)2", "note": "No temperature can be given in rev-vdW-DF2, r²SCAN+rVV10, optB88-vdW and RPBE. With shared crowding, 798 K. Any metal from the precursor by itself grows at this compound face's rates, though it would soon cover the face, so such growth may be false. The precursor's carbon has no sink in the model's main runs, so any that stays shuts the face, and limits the growth by assumption. A lack of deposition by the precursor alone, or a window's upper end, is therefore no sign that it's stable. In the other limit, if its carbon can also become graphite with no barrier, which may be too easy, the precursor alone still stops up to 650 °C in rev-vdW-DF2. Other residues, or fragments that don't reach bare C, can still shut the face, so that is no sign of stability either. Each functional takes free Co(acac)2 at its own lowest spin, with 1 unpaired electron in rev-vdW-DF2, but 3 in r²SCAN+rVV10. On the face they all began from rev-vdW-DF2's spin, so one that favours another may bind it too weakly, by up to several tenths of an eV. Near or below the simulated amounts of O*, DFT's layers rebuild the face or react, so their saturation is unsure, and a real face may go on reacting."}, {"member": "Co(acac)3", "note": "No temperature can be given in rev-vdW-DF2, r²SCAN+rVV10, optB88-vdW and RPBE. Any metal from the precursor by itself grows at this compound face's rates, though it would soon cover the face, so such growth may be false. The precursor's carbon has no sink in the model's main runs, so any that stays shuts the face, and limits the growth by assumption. A lack of deposition by the precursor alone, or a window's upper end, is therefore no sign that it's stable. In the other limit, if its carbon can also become graphite with no barrier, which may be too easy, the precursor alone still stops up to 650 °C in rev-vdW-DF2. Other residues, or fragments that don't reach bare C, can still shut the face, so that is no sign of stability either."}, {"member": "Co(iPr-amd)2", "note": "No temperature can be given in RPBE. Any metal from the precursor by itself grows at this compound face's rates, though it would soon cover the face, so such growth may be false. As the precursor lands, a ligand already lets go of much of its hold on the metal, so its binding includes that, and its first barriers aren't those of the whole molecule. Whether a search finds such a form is partly chance, and can make similar precursors' binding differ by over 2 eV. The precursor's carbon has no sink in the model's main runs, so any that stays shuts the face, and limits the growth by assumption. A lack of deposition by the precursor alone, or a window's upper end, is therefore no sign that it's stable. In the other limit, if its carbon can also become graphite with no barrier, which may be too easy, the precursor alone first goes on depositing at 250 °C in rev-vdW-DF2. Only bare C atoms and chains become graphite, so any other fragments can jam the face, and delay that by over 100 K. Each functional takes free Co(iPr-amd)2 at its own lowest spin, with 1 unpaired electron in rev-vdW-DF2, but 3 in r²SCAN+rVV10 and 3 in RPBE. On the face they all began from rev-vdW-DF2's spin, so one that favours another may bind it too weakly, by up to several tenths of an eV. Near or below the simulated amounts of N*, DFT's layers rebuild the face or react, so their saturation is unsure, and a real face may go on reacting.", "rev-vdW-DF2": 523.0, "optB88-vdW": 548.0}, {"member": "Co(iPr-dad)2", "note": "No temperature can be given in rev-vdW-DF2, r²SCAN+rVV10 and RPBE. Any metal from the precursor by itself grows at this compound face's rates, though it would soon cover the face, so such growth may be false. The precursor's carbon has no sink in the model's main runs, so any that stays shuts the face, and limits the growth by assumption. A lack of deposition by the precursor alone, or a window's upper end, is therefore no sign that it's stable. In the other limit, if its carbon can also become graphite with no barrier, which may be too easy, the precursor alone still stops up to 650 °C in rev-vdW-DF2. Other residues, or fragments that don't reach bare C, can still shut the face, so that is no sign of stability either.", "optB88-vdW": 873.0}, {"member": "Co(tmeda)Cl2", "note": "Any metal from the precursor by itself grows at this compound face's rates, though it would soon cover the face, so such growth may be false. As the precursor lands, a ligand already lets go of much of its hold on the metal, so its binding includes that, and its first barriers aren't those of the whole molecule. Whether a search finds such a form is partly chance, and can make similar precursors' binding differ by over 2 eV. The precursor's carbon has no sink in the model's main runs, so any that stays shuts the face, and limits the growth by assumption. A lack of deposition by the precursor alone, or a window's upper end, is therefore no sign that it's stable. In the other limit, if its carbon can also become graphite with no barrier, which may be too easy, the precursor alone first goes on depositing at 450 °C in rev-vdW-DF2. Only bare C atoms and chains become graphite, so any other fragments can jam the face, and delay that by over 100 K. Near or below the simulated amounts of Cl*, DFT's layers rebuild the face or react, so their saturation is unsure, and a real face may go on reacting.", "r²SCAN+rVV10": 748.0, "optB88-vdW": 773.0, "RPBE": 798.0}, {"member": "Co2(CO)8", "note": "Any metal from the precursor by itself grows at this compound face's rates, though it would soon cover the face, so such growth may be false. The precursor's carbon has no sink in the model's main runs, so any that stays shuts the face, and limits the growth by assumption. A lack of deposition by the precursor alone, or a window's upper end, is therefore no sign that it's stable. Only bare C atoms and chains become graphite, so any other fragments can jam the face, and delay that by over 100 K.", "rev-vdW-DF2": 548.0, "r²SCAN+rVV10": 473.0, "optB88-vdW": 548.0, "RPBE": 548.0}, {"member": "CoCp(CO)2", "note": "No temperature can be given in RPBE. With shared crowding, 673 K. Any metal from the precursor by itself grows at this compound face's rates, though it would soon cover the face, so such growth may be false. The precursor's carbon has no sink in the model's main runs, so any that stays shuts the face, and limits the growth by assumption. A lack of deposition by the precursor alone, or a window's upper end, is therefore no sign that it's stable. In the other limit, if its carbon can also become graphite with no barrier, which may be too easy, the precursor alone first goes on depositing at 375 °C in rev-vdW-DF2. Only bare C atoms and chains become graphite, so any other fragments can jam the face, and delay that by over 100 K.", "rev-vdW-DF2": 648.0, "r²SCAN+rVV10": 623.0, "optB88-vdW": 623.0}]}, {"quantity": "the width of the film's window of self-limited growth up to 400 °C, in K (25 for each temperature in it)", "methods_and_checks": ["Our own mean-field simulations of thermal ALD on one face of the film, every 25 °C from 50 to 650 °C, with rate constants from plane-wave DFT: rev-vdW-DF2's structures and vibrations, and each functional's single points. Doses are 10 Pa of the precursor for 2 s and 100 Pa of each co-reactant for 10 s. optB88-vdW is close kin to rev-vdW-DF2, and RPBE has no dispersion, which can give a molecule a false barrier to landing. The model has only the film's own surface and buries free carbon only where a quantity says so, so it can miss the decomposition that ends a real window. It assumes that by-products never return, so that an uphill cycle can run, that a dose of Si or B limits itself, and that just one layer of a compound film can react in a cycle, and mixes freely. It also assumes that H and a co-reactant's own species don't crowd the precursor's, though in DFT's layers they do. Many windows rest on that, so a note gives rev-vdW-DF2's value with shared crowding where it differs. Each cycle has its own list of steps, whose choice can change a carbon-bearing precursor's growth hundreds of times, and decide whether there is any. A full layer can jam, since a step's products need their whole size in it, which can give a false lack of growth. Growth counts as the film's where it's near its composition, the precursor doesn't go on depositing with its residues, and no one foreign solid stays favoured, with over one atom a nm² of its foreign elements on the face, through all the doses (in unlimited growth, the precursor's) of the last cycle, or of most of the last ones where they swing. One usually is after some dose, so a real film may be impure. Growth doesn't count as self-limited where a longer dose of the precursor, or of a co-reactant with Al or Zn, was found to raise the deposit steeply, to several layers. All four functionals put every checked deposition from a halide, a carbonyl or RuO4 too far uphill, by about half of its enthalpy's mean size, so a lack of growth, or etching, may be false even where they agree. This model missed our pass mark against published processes (70% of each outcome right, and temperatures within 50 K, better than guessing their median and 75% in order). So did an earlier version, whose cases guided its changes. It ran at its own doses, on flat faces, and is fitted to no case, but wasn't built blind to any. Growth counted, self-limited or not, at any temperature that the paper tried, unless one foreign solid stayed favoured. The figures are rev-vdW-DF2's. Its new cases are too few for a pass. Of 6 processes that grew the metal, it grew it in 3, but all of those are just old cases with one more dose. In 6 that grew an oxide or a nitride, it grew no metal, but nothing else either. For 7 precursors, its temperatures of decomposition were a mean 219 K from the published ones (42% of the absolute temperature; +162 K with its sign), or 120 K (23%; +40 K) if their carbon can become graphite, against 85 K for guessing their median. Many of the published ones are only upper bounds, and one is disputed. On the old cases, which are no test of the changes, it grew the metal in 19 of the 24 that did (RPBE in 4, and rev-vdW-DF2 in 2 if every adsorbate crowds every other), and wrongly in 3 of the 11 that didn't. It was off by 78 K (16%; +58 K) in 18 lowest reported temperatures of growth, against 47 K for guessing, and by 267 K (50%; +255 K) in 8 of decomposition, or 126 K (24%; +37 K) with graphite, against 86 K. Temperatures outside 50 to 650 °C count as those ends, and without graphite 9 of the 15 precursors didn't decompose below 650 °C. Most of the processes that grew the metal burn the ligands of Ru, Rh or Ir, and none confirms the model's growth from a chloride, or of a silicide or an aluminide. The model also missed our pass mark on published processes for Co, Cu, Ni, Pt, W and four nitrides, with no silicide or aluminide among them. They were listed beforehand, but the model was then changed after runs on closely related cycles, and a few weren't calculated. In rev-vdW-DF2 it grew the metal in 13 of 15 that did (7 if every adsorbate crowds every other, and 4 in RPBE), though two of those were only a Cu precursor's own decomposition. The count stayed at 13 until more of nitrogen's steps were added, which made it 14, but that came after these results had been seen, so the gain is no test. It grew the metal in just 2 of 12 more that had been set aside as poorer tests. It grew a conducting nitride in 2 of 10 that did, and only from 450 °C. Of 28 that gave an oxide, another nitride or nothing, it wrongly grew the conductor in 11 (4 with that crowding), and nothing in 14. With O₂ or O₃ as the only co-reactant, all 12 processes of Co, Cu, Ni and W really gave oxides, but it gave the metal in 7. It was off by a mean 122 K (23% of the absolute temperature; +89 K with its sign) in 11 lowest reported temperatures of growth, most of all on the nitrides, against 79 K for guessing their median. In 11 temperatures of decomposition, many only bounds and none on Cu or Ni, it was off by 264 K (51%; +264 K), or 135 K (26%; +84 K) with graphite, against 66 K. Those figures count as 650 °C the 2 that didn't grow below that, and the 7 that didn't decompose (1 with graphite)."], "members": [{"member": "Co(CH2CHCH2)(CO)3", "note": "Any metal from the precursor by itself grows at this compound face's rates, though it would soon cover the face, so such growth may be false. The precursor's carbon has no sink in the model's main runs, so any that stays shuts the face, and limits the growth by assumption. A lack of deposition by the precursor alone, or a window's upper end, is therefore no sign that it's stable. In the other limit, if its carbon can also become graphite with no barrier, which may be too easy, the precursor alone first goes on depositing at 250 °C in rev-vdW-DF2. Only bare C atoms and chains become graphite, so any other fragments can jam the face, and delay that by over 100 K. In rev-vdW-DF2 at 400 °C a dose converts or removes nearly all of the main solid in the one layer within reach, so with a deeper reach it might go on.", "rev-vdW-DF2": 0.0, "r²SCAN+rVV10": 0.0, "optB88-vdW": 0.0, "RPBE": 0.0}, {"member": "Co(CO)3(NO)", "note": "With shared crowding, 0 K. At 400 °C rev-vdW-DF2 favours solid SiO2 after Co(CO)3(NO), by 0.65 eV an atom; and SiO2 after SiH4, by 0.95 eV an atom. The model keeps such atoms on top, for another dose to remove, so a real film may be less pure, or that solid. The precursor's carbon has no sink in the model's main runs, so any that stays shuts the face, and limits the growth by assumption. A lack of deposition by the precursor alone, or a window's upper end, is therefore no sign that it's stable. In the other limit, if its carbon can also become graphite with no barrier, which may be too easy, the precursor alone still stops up to 650 °C in rev-vdW-DF2. Other residues, or fragments that don't reach bare C, can still shut the face, so that is no sign of stability either. Near or below the simulated amounts of O*, DFT's layers rebuild the face or react, so their saturation is unsure, and a real face may go on reacting.", "rev-vdW-DF2": 25.0, "r²SCAN+rVV10": 0.0, "optB88-vdW": 0.0, "RPBE": 0.0}, {"member": "Co(EtCp)2", "note": "Any metal from the precursor by itself grows at this compound face's rates, though it would soon cover the face, so such growth may be false. The precursor's carbon has no sink in the model's main runs, so any that stays shuts the face, and limits the growth by assumption. A lack of deposition by the precursor alone, or a window's upper end, is therefore no sign that it's stable. Only bare C atoms and chains become graphite, so any other fragments can jam the face, and delay that by over 100 K. Only thresholds tell the two apart, so it may still rise in step with the dose.", "rev-vdW-DF2": 0.0, "r²SCAN+rVV10": 0.0, "optB88-vdW": 0.0, "RPBE": 0.0}, {"member": "Co(Me-amd)2", "note": "With shared crowding, 0 K. At 300 °C rev-vdW-DF2 favours solid C after Co(Me-amd)2, by 1.13 eV an atom. The model keeps such atoms on top, for another dose to remove, so a real film may be less pure, or that solid. Any metal from the precursor by itself grows at this compound face's rates, though it would soon cover the face, so such growth may be false. As the precursor lands, a ligand already lets go of much of its hold on the metal, so its binding includes that, and its first barriers aren't those of the whole molecule. Whether a search finds such a form is partly chance, and can make similar precursors' binding differ by over 2 eV. The precursor's carbon has no sink in the model's main runs, so any that stays shuts the face, and limits the growth by assumption. A lack of deposition by the precursor alone, or a window's upper end, is therefore no sign that it's stable. In the other limit, if its carbon can also become graphite with no barrier, which may be too easy, the precursor alone first goes on depositing at 250 °C in rev-vdW-DF2. Only bare C atoms and chains become graphite, so any other fragments can jam the face, and delay that by over 100 K. Each functional takes free Co(Me-amd)2 at its own lowest spin, with 1 unpaired electron in rev-vdW-DF2, but 3 in r²SCAN+rVV10. On the face they all began from rev-vdW-DF2's spin, so one that favours another may bind it too weakly, by up to several tenths of an eV. A functional was run so long at one temperature at most, so growth may start late at others too. At 150 °C in RPBE the cycles don't settle, but swing, and their mean is given. Such swings need the model's uniform layer, and may not be real. In rev-vdW-DF2 at 125 to 400 °C a dose converts or removes nearly all of the main solid in the one layer within reach, so with a deeper reach it might go on.", "rev-vdW-DF2": 50.0, "r²SCAN+rVV10": 25.0, "optB88-vdW": 50.0, "RPBE": 125.0}, {"member": "Co(acac)2", "note": "Any metal from the precursor by itself grows at this compound face's rates, though it would soon cover the face, so such growth may be false. The precursor's carbon has no sink in the model's main runs, so any that stays shuts the face, and limits the growth by assumption. A lack of deposition by the precursor alone, or a window's upper end, is therefore no sign that it's stable. In the other limit, if its carbon can also become graphite with no barrier, which may be too easy, the precursor alone still stops up to 650 °C in rev-vdW-DF2. Other residues, or fragments that don't reach bare C, can still shut the face, so that is no sign of stability either. Each functional takes free Co(acac)2 at its own lowest spin, with 1 unpaired electron in rev-vdW-DF2, but 3 in r²SCAN+rVV10. On the face they all began from rev-vdW-DF2's spin, so one that favours another may bind it too weakly, by up to several tenths of an eV. Near or below the simulated amounts of O*, DFT's layers rebuild the face or react, so their saturation is unsure, and a real face may go on reacting.", "rev-vdW-DF2": 0.0, "r²SCAN+rVV10": 0.0, "optB88-vdW": 0.0, "RPBE": 0.0}, {"member": "Co(acac)3", "note": "Any metal from the precursor by itself grows at this compound face's rates, though it would soon cover the face, so such growth may be false. The precursor's carbon has no sink in the model's main runs, so any that stays shuts the face, and limits the growth by assumption. A lack of deposition by the precursor alone, or a window's upper end, is therefore no sign that it's stable. In the other limit, if its carbon can also become graphite with no barrier, which may be too easy, the precursor alone still stops up to 650 °C in rev-vdW-DF2. Other residues, or fragments that don't reach bare C, can still shut the face, so that is no sign of stability either.", "rev-vdW-DF2": 0.0, "r²SCAN+rVV10": 0.0, "optB88-vdW": 0.0, "RPBE": 0.0}, {"member": "Co(iPr-amd)2", "note": "Any metal from the precursor by itself grows at this compound face's rates, though it would soon cover the face, so such growth may be false. As the precursor lands, a ligand already lets go of much of its hold on the metal, so its binding includes that, and its first barriers aren't those of the whole molecule. Whether a search finds such a form is partly chance, and can make similar precursors' binding differ by over 2 eV. The precursor's carbon has no sink in the model's main runs, so any that stays shuts the face, and limits the growth by assumption. A lack of deposition by the precursor alone, or a window's upper end, is therefore no sign that it's stable. In the other limit, if its carbon can also become graphite with no barrier, which may be too easy, the precursor alone first goes on depositing at 250 °C in rev-vdW-DF2. Only bare C atoms and chains become graphite, so any other fragments can jam the face, and delay that by over 100 K. Each functional takes free Co(iPr-amd)2 at its own lowest spin, with 1 unpaired electron in rev-vdW-DF2, but 3 in r²SCAN+rVV10 and 3 in RPBE. On the face they all began from rev-vdW-DF2's spin, so one that favours another may bind it too weakly, by up to several tenths of an eV. Only thresholds tell the two apart, so it may still rise in step with the dose. Such swings need the model's uniform layer, and may not be real. In rev-vdW-DF2 at 400 °C a dose converts or removes nearly all of the main solid in the one layer within reach, so with a deeper reach it might go on. Near or below the simulated amounts of N*, DFT's layers rebuild the face or react, so their saturation is unsure, and a real face may go on reacting.", "rev-vdW-DF2": 0.0, "r²SCAN+rVV10": 0.0, "optB88-vdW": 0.0, "RPBE": 0.0}, {"member": "Co(iPr-dad)2", "note": "Any metal from the precursor by itself grows at this compound face's rates, though it would soon cover the face, so such growth may be false. The precursor's carbon has no sink in the model's main runs, so any that stays shuts the face, and limits the growth by assumption. A lack of deposition by the precursor alone, or a window's upper end, is therefore no sign that it's stable. In the other limit, if its carbon can also become graphite with no barrier, which may be too easy, the precursor alone still stops up to 650 °C in rev-vdW-DF2. Other residues, or fragments that don't reach bare C, can still shut the face, so that is no sign of stability either.", "rev-vdW-DF2": 0.0, "r²SCAN+rVV10": 0.0, "optB88-vdW": 0.0, "RPBE": 0.0}, {"member": "Co(tmeda)Cl2", "note": "With shared crowding, 175 K. Any metal from the precursor by itself grows at this compound face's rates, though it would soon cover the face, so such growth may be false. As the precursor lands, a ligand already lets go of much of its hold on the metal, so its binding includes that, and its first barriers aren't those of the whole molecule. Whether a search finds such a form is partly chance, and can make similar precursors' binding differ by over 2 eV. The precursor's carbon has no sink in the model's main runs, so any that stays shuts the face, and limits the growth by assumption. A lack of deposition by the precursor alone, or a window's upper end, is therefore no sign that it's stable. In the other limit, if its carbon can also become graphite with no barrier, which may be too easy, the precursor alone first goes on depositing at 450 °C in rev-vdW-DF2. Only bare C atoms and chains become graphite, so any other fragments can jam the face, and delay that by over 100 K. In rev-vdW-DF2 at 150 to 400 °C a dose converts or removes nearly all of the main solid in the one layer within reach, so with a deeper reach it might go on. Near or below the simulated amounts of Cl*, DFT's layers rebuild the face or react, so their saturation is unsure, and a real face may go on reacting."}, {"member": "Co2(CO)8", "note": "Any metal from the precursor by itself grows at this compound face's rates, though it would soon cover the face, so such growth may be false. The precursor's carbon has no sink in the model's main runs, so any that stays shuts the face, and limits the growth by assumption. A lack of deposition by the precursor alone, or a window's upper end, is therefore no sign that it's stable. Only bare C atoms and chains become graphite, so any other fragments can jam the face, and delay that by over 100 K. In rev-vdW-DF2 at 375 °C a dose converts or removes nearly all of the main solid in the one layer within reach, so with a deeper reach it might go on.", "rev-vdW-DF2": 0.0, "r²SCAN+rVV10": 0.0, "optB88-vdW": 0.0}, {"member": "CoCl2", "note": "The model keeps such atoms on top, for another dose to remove, so a real film may be less pure, or that solid. For this halide the functionals may err downhill. rev-vdW-DF2's enthalpy of 1/2 [CoCl2]2(g) → Co(s) + Cl2(g) at 25 °C is 0.99 eV, 40% under ωB97M-V's 1.66 (which uses the metal's measured sublimation), and optB88-vdW's is near it. So their growth, above all by the precursor alone, may be false or begin too cold. Any metal from the precursor by itself grows at this compound face's rates, though it would soon cover the face, so such growth may be false. The model doesn't let it, so any growth there may be false. Growth counts as self-limited at 650 °C in r²SCAN+rVV10, though it's unlimited at a lower temperature. Only thresholds tell the two apart, so it may still rise in step with the dose. At 100 °C in RPBE the cycles don't settle, but swing, and their mean is given. Such swings need the model's uniform layer, and may not be real. In rev-vdW-DF2 at 125 to 400 °C a dose converts or removes nearly all of the main solid in the one layer within reach, so with a deeper reach it might go on. Near or below the simulated amounts of Cl*, DFT's layers rebuild the face or react, so their saturation is unsure, and a real face may go on reacting.", "rev-vdW-DF2": 150.0, "optB88-vdW": 150.0}, {"member": "CoCp(CO)2", "note": "With shared crowding, 0 K. The precursor's own deposition leaves 100 K of rev-vdW-DF2's window if its carbon can also become graphite with no barrier. The model keeps such atoms on top, for another dose to remove, so a real film may be less pure, or that solid. Any metal from the precursor by itself grows at this compound face's rates, though it would soon cover the face, so such growth may be false. The precursor's carbon has no sink in the model's main runs, so any that stays shuts the face, and limits the growth by assumption. A lack of deposition by the precursor alone, or a window's upper end, is therefore no sign that it's stable. In the other limit, if its carbon can also become graphite with no barrier, which may be too easy, the precursor alone first goes on depositing at 375 °C in rev-vdW-DF2. Only bare C atoms and chains become graphite, so any other fragments can jam the face, and delay that by over 100 K.", "rev-vdW-DF2": 125.0, "r²SCAN+rVV10": 125.0, "optB88-vdW": 100.0, "RPBE": 0.0}, {"member": "CoH(PF3)4", "note": "Any metal from the precursor by itself grows at this compound face's rates, though it would soon cover the face, so such growth may be false. Growth counts as self-limited at 425 to 625 °C in optB88-vdW, though it's unlimited at a lower temperature. Only thresholds tell the two apart, so it may still rise in step with the dose.", "rev-vdW-DF2": 0.0, "r²SCAN+rVV10": 0.0, "optB88-vdW": 0.0, "RPBE": 0.0}]}]}